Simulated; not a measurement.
{"material": "P4/nmm LaSF(001) on P2₁/m In₆S₇(101)", "family": "junctions of semiconductors and insulators", "design": {"substrate": "In6S7", "film": "LaSF", "fit": 1}, "method": "One abrupt interface between two stoichiometric slabs in vacuum, at 0 K, with the film strained to the substrate. Indices are on the axes of each space group's standard setting. Each crystal was relaxed beforehand in r²SCAN+rVV10 in VASP. The learned potential PET-MAD ranked its faces and endings, and with D3 chose the arrangement, and but for magnetic metals and some other magnets set the film's thinning and inner displacements and each slab's far face, which DFT holds as they are. r²SCAN+rVV10 in our DFT code (PAW, 480 eV, dipole correction) relaxed up to 6 Å on each side of the interface, and the same atoms of each slab alone, for up to three pairs of endings. The values are those of the pair with the highest work of separation less the cost of its two cuts, which is the potential's less what the bare slabs gain in DFT. Band edges are those of the unstrained bulk crystals in HSE06, plus any spin–orbit shift from r²SCAN in VASP, lined up by the atoms' potentials in each slab's middle, and followed to the interface along any field there.", "check_against_measurements": {"summary": "The valence offsets were compared with published measurements on 103 pairs, whatever face was measured, and the conduction offsets on 40, many of them derived from measured gaps. They were 0.91 and 0.93 eV off (root mean square). Half of the valence offsets were within 0.38 eV, but 19 missed by over 1 eV, and the worst by 3.9 eV. Sorted afterwards, those with a face that is said to be made neutral by a partly filled plane, or with a warning of a field, did no better than predicting no change, and those with a gap of over 6 eV were about 1.2 eV off. The work and the dipole are unchecked. About a fifth of the library was added after this comparison: most of its magnets, ordered alloys and semimetals, every crystal of over 24 atoms, and those with Pr, Nd or a noble gas.", "properties": {"valence offset": {"bar": "missed, with a mean error in a change of 0.92 eV, against a bar of 0.35 and 1.76 for predicting no change", "least_change_taken_as_resolved": "0.95 eV"}, "conduction offset": {"bar": "missed, with a mean error in a change of 0.70 eV, against a bar of 0.35 and 1.42 for predicting no change", "least_change_taken_as_resolved": "0.95 eV"}}}, "warnings": ["Only those faces of In₆S₇ that have small cells were tried, so it may have one of lower energy.", "Nothing tests how far the two crystals would react in time, or whether this interface could be grown. Other faces, endings or oxygen contents can give very different values."], "caution": "Some of these results are doubtful; see the notes after them.", "substrate": {"formula": "In6S7", "space_group": "P2_1/m", "lattice_lengths_A": [9.13, 3.886, 17.212], "face": "(101)", "cells_in_the_ending": 1, "outer_planes_before_relaxing": "InS, S₂ at 1.0 Å, In₂ at 1.4 Å, In at 1.8 Å (the cut goes through a plane of In₂S₂, and leaves it partly filled, with InS)", "on_the_relaxed_bare_face": "each element's outermost atom lies at a depth of 0.0 Å for S and 0.6 Å for In", "hse06_gap_eV": 0.71, "r2scan_rvv10_gap_without_spin_orbit_coupling_eV": 0.34, "spin_orbit_coupling_included": true, "bare_ionisation_energy_eV": 5.18, "bare_electron_affinity_eV": 4.47}, "film": {"formula": "LaSF", "space_group": "P4/nmm", "lattice_lengths_A": [4.039, 4.039, 6.932], "face": "(001)", "cells_in_the_ending": 1, "outer_planes_before_relaxing": "S, La at 0.8 Å, F₂ at 2.4 Å", "on_the_relaxed_bare_face": "each element's outermost atom lies at a depth of 0.0 Å for S, 0.9 Å for La and 2.4 Å for F", "note": "The lattice lengths are the unstrained crystal's, and the bare levels the strained film's.", "hse06_gap_eV": 2.35, "r2scan_rvv10_gap_without_spin_orbit_coupling_eV": 1.82, "spin_orbit_coupling_included": true, "bare_ionisation_energy_eV": 6.96, "bare_electron_affinity_eV": 4.61}, "fit": "5 cells of LaSF(001) on 1 of In₆S₇(101), with [100] along [010], in 81.9 Å² and 194 atoms; the film is strained by +4.4% and −3.8% in the plane and −0.2% along its normal", "values": {"valence_offset_eV": -2.12, "conduction_offset_eV": -0.47, "work_of_separation_J_per_m2": 0.5, "shortest_distance_across_A": 2.71, "interface_dipole_eV": -0.33, "alignment": "staggered (type II), with the lower conduction edge in LaSF and the higher valence edge in In₆S₇"}, "standard_errors": {"valence_offset_eV": 0.2, "conduction_offset_eV": 0.2, "interface_dipole_eV": 0.2}, "definitions": {"valence_offset_eV": "The film's valence edge less the substrate's.", "conduction_offset_eV": "The film's conduction edge less the substrate's.", "work_of_separation_J_per_m2": "The energy to part the interface into two relaxed slabs, with the film still strained.", "shortest_distance_across_A": "The shortest distance between an atom of the substrate and one of the film.", "interface_dipole_eV": "How far joining raises the film's levels against the substrate's, from where a common vacuum level puts them.", "standard_errors": "Rough allowances for tied endings, a field in a slab, charge in r²SCAN's bands or a semimetal's gap on the k-mesh. They aren't statistical, and leave out the method's own error."}, "search": ["the learned potential PET-MAD, with D3's dispersion, relaxed 32 placings, and has a work of separation of 0.53 J/m² for this one", "In₆S₇ ends, before relaxing and in one cell of its face, in InS, S₂ at 1.0 Å, In₂ at 1.4 Å, In at 1.8 Å (the cut goes through a plane of In₂S₂, and leaves it partly filled, with InS)", "LaSF ends, before relaxing and in one cell of its face, in S, La at 0.8 Å, F₂ at 2.4 Å"], "other_endings": [], "bonding": "shortest distance across 2.71 Å (S–In, the film's atom first); contacts within 1.17 times their covalent radii and 0.7 Å of both atoms' shortest: S–In 2.4 per nm² at 2.71–2.89 Å, La–S 3.7 per nm² at 2.92–3.17 Å", "structure": {"cell_A": [[3.886, 0.0, 0.0], [0.0, 21.082, 0.0], [0.0, 0.0, 64.0]], "symbols": "In S S S In In In S S In In S S S S In In S S In In In S S S In In S S S In In In S S In In S S S S In In S S In In In S S S In In S S S In In In S S In In S S S S In In S S In In In S S S In In S S S In In In S S In In S S S S In In S S In In In S S S In S La F F La S S La F F La S S La F F La S S La F F La S S La F F La S S La F F La S S La F F La S S La F F La S S La F F La S S La F F La S S La F F La S S La F F La S S La F F La S S La F F La S S La F F La S", "substrate_atoms": 104, "positions_from_the_learned_potential_A": [[3.01, 12.64, 7.9], [1.07, 14.09, 7.32], [2.38, 20.19, 7.52], [2.94, 7.62, 8.27], [2.95, 10.03, 8.73], [0.43, 19.17, 8.59], [0.89, 1.82, 8.93], [3.17, 16.93, 9.2], [0.99, 4.72, 9.74], [1.08, 15.17, 9.73], [0.99, 7.29, 9.99], [1.0, 9.97, 10.36], [3.01, 13.55, 10.4], [0.88, 19.56, 11.06], [2.9, 1.77, 11.32], [2.92, 4.44, 11.46], [2.84, 18.01, 11.65], [2.93, 7.06, 11.87], [1.17, 16.05, 12.23], [2.94, 10.32, 12.65], [2.91, 14.19, 12.92], [0.97, 1.66, 13.03], [0.97, 4.18, 13.25], [0.97, 12.52, 13.48], [2.91, 18.69, 14.18], [0.97, 20.32, 14.36], [2.91, 7.14, 14.45], [0.97, 8.77, 14.63], [2.91, 14.94, 15.34], [2.91, 2.19, 15.57], [2.91, 4.72, 15.78], [0.97, 13.27, 15.9], [0.97, 17.07, 16.28], [2.91, 11.41, 16.58], [0.97, 20.42, 16.98], [0.97, 9.48, 17.13], [0.97, 1.96, 17.34], [0.97, 4.58, 17.48], [2.91, 7.94, 17.78], [0.97, 14.03, 18.33], [2.91, 17.39, 18.63], [2.91, 20.0, 18.77], [2.91, 12.48, 18.98], [2.91, 1.55, 19.13], [0.97, 10.56, 19.53], [2.91, 4.9, 19.83], [2.91, 8.7, 20.21], [0.97, 17.25, 20.33], [0.97, 19.77, 20.54], [0.97, 7.02, 20.77], [2.91, 13.19, 21.48], [0.97, 14.83, 21.66], [2.91, 1.64, 21.75], [0.97, 3.28, 21.93], [2.91, 9.45, 22.63], [2.91, 17.78, 22.86], [2.91, 20.31, 23.08], [0.97, 7.78, 23.19], [0.97, 11.58, 23.57], [2.91, 5.91, 23.88], [0.97, 14.93, 24.27], [0.97, 3.99, 24.42], [0.97, 17.55, 24.63], [0.97, 20.17, 24.77], [2.91, 2.45, 25.08], [0.97, 8.54, 25.62], [2.91, 11.9, 25.92], [2.91, 14.51, 26.06], [2.91, 6.99, 26.28], [2.91, 17.14, 26.42], [0.97, 5.07, 26.82], [2.91, 20.49, 27.13], [2.91, 3.2, 27.5], [0.97, 11.76, 27.62], [0.97, 14.28, 27.83], [0.97, 1.53, 28.07], [2.91, 7.7, 28.77], [0.97, 9.34, 28.95], [2.91, 17.24, 29.04], [0.97, 18.87, 29.22], [2.91, 3.96, 29.92], [2.91, 12.29, 30.16], [2.91, 14.82, 30.37], [0.97, 2.29, 30.49], [0.9, 6.13, 31.09], [2.67, 0.41, 31.04], [1.02, 9.4, 31.62], [1.19, 19.37, 31.77], [1.01, 12.05, 31.97], [0.99, 14.71, 32.05], [3.12, 17.94, 32.49], [0.82, 3.08, 32.9], [2.94, 6.62, 33.46], [3.03, 9.26, 33.54], [2.8, 1.39, 33.37], [2.98, 11.81, 33.68], [0.79, 20.71, 33.96], [3.15, 14.84, 34.54], [3.52, 18.82, 35.08], [0.93, 6.52, 35.19], [1.19, 9.03, 35.34], [1.6, 17.43, 35.74], [2.57, 2.01, 35.78], [0.66, 3.7, 35.68], [1.83, 17.85, 56.68], [3.77, 15.74, 55.8], [3.78, 17.85, 54.15], [1.83, 15.74, 54.22], [1.83, 17.85, 52.57], [3.77, 15.74, 51.76], [1.83, 17.85, 49.66], [3.77, 15.74, 48.85], [3.77, 17.85, 47.22], [1.83, 15.74, 47.28], [1.83, 17.85, 45.65], [3.77, 15.74, 44.84], [1.83, 17.85, 42.74], [3.76, 15.73, 41.94], [3.75, 17.84, 40.21], [1.8, 15.72, 40.36], [1.79, 17.73, 38.64], [3.71, 15.56, 37.88], [1.83, 13.63, 56.68], [3.77, 11.52, 55.8], [3.78, 13.63, 54.15], [1.83, 11.52, 54.22], [1.83, 13.63, 52.57], [3.77, 11.53, 51.76], [1.83, 13.64, 49.66], [3.77, 11.53, 48.85], [3.77, 13.64, 47.22], [1.83, 11.53, 47.28], [1.83, 13.64, 45.65], [3.77, 11.53, 44.84], [1.83, 13.64, 42.74], [3.75, 11.51, 41.91], [3.74, 13.58, 40.35], [1.79, 11.5, 40.33], [1.78, 13.56, 38.76], [3.69, 11.58, 37.75], [1.83, 9.42, 56.68], [3.77, 7.3, 55.8], [3.78, 9.41, 54.15], [1.83, 7.31, 54.22], [1.83, 9.42, 52.57], [3.77, 7.31, 51.76], [1.83, 9.42, 49.66], [3.77, 7.31, 48.85], [3.77, 9.42, 47.22], [1.83, 7.31, 47.28], [1.83, 9.42, 45.65], [3.77, 7.31, 44.84], [1.83, 9.42, 42.74], [3.77, 7.37, 41.96], [3.75, 9.41, 40.13], [1.82, 7.37, 40.34], [1.74, 9.48, 38.47], [3.71, 7.15, 37.76], [1.83, 5.2, 56.68], [3.77, 3.09, 55.8], [3.78, 5.2, 54.15], [1.83, 3.09, 54.22], [1.83, 5.2, 52.57], [3.77, 3.09, 51.76], [1.83, 5.2, 49.66], [3.77, 3.1, 48.85], [3.77, 5.2, 47.22], [1.83, 3.1, 47.28], [1.83, 5.2, 45.65], [3.77, 3.09, 44.84], [1.83, 5.2, 42.74], [3.82, 3.09, 41.98], [3.79, 5.33, 40.45], [1.92, 3.07, 40.45], [1.86, 5.3, 38.97], [0.04, 3.27, 38.22], [1.83, 0.98, 56.68], [3.77, 19.95, 55.8], [3.78, 0.98, 54.15], [1.83, 19.96, 54.22], [1.83, 0.98, 52.57], [3.77, 19.96, 51.76], [1.83, 0.99, 49.66], [3.77, 19.96, 48.85], [3.77, 0.99, 47.22], [1.83, 19.96, 47.28], [1.83, 0.99, 45.65], [3.77, 19.96, 44.84], [1.83, 0.99, 42.74], [3.78, 19.94, 41.91], [3.81, 0.89, 40.2], [1.83, 19.95, 40.26], [1.91, 0.95, 38.65], [3.73, 19.95, 37.64]], "relaxed_positions_A": [[3.01, 12.64, 7.9], [1.07, 14.09, 7.32], [2.38, 20.19, 7.52], [2.94, 7.62, 8.27], [2.95, 10.03, 8.73], [0.43, 19.17, 8.59], [0.89, 1.82, 8.93], [3.17, 16.93, 9.2], [0.99, 4.72, 9.74], [1.08, 15.17, 9.73], [0.99, 7.29, 9.99], [1.0, 9.97, 10.36], [3.01, 13.55, 10.4], [0.88, 19.56, 11.06], [2.9, 1.77, 11.32], [2.92, 4.44, 11.46], [2.84, 18.01, 11.65], [2.93, 7.06, 11.87], [1.17, 16.05, 12.23], [2.94, 10.32, 12.65], [2.91, 14.19, 12.92], [0.97, 1.66, 13.03], [0.97, 4.18, 13.25], [0.97, 12.52, 13.48], [2.91, 18.69, 14.18], [0.97, 20.32, 14.36], [2.91, 7.14, 14.45], [0.97, 8.77, 14.63], [2.91, 14.94, 15.34], [2.91, 2.19, 15.57], [2.91, 4.72, 15.78], [0.97, 13.27, 15.9], [0.97, 17.07, 16.28], [2.91, 11.41, 16.58], [0.97, 20.42, 16.98], [0.97, 9.48, 17.13], [0.97, 1.96, 17.34], [0.97, 4.58, 17.48], [2.91, 7.94, 17.78], [0.97, 14.03, 18.33], [2.91, 17.39, 18.63], [2.91, 20.0, 18.77], [2.91, 12.48, 18.98], [2.91, 1.55, 19.13], [0.97, 10.56, 19.53], [2.91, 4.9, 19.83], [2.91, 8.7, 20.21], [0.97, 17.25, 20.33], [0.97, 19.77, 20.54], [0.97, 7.02, 20.77], [2.91, 13.19, 21.48], [0.97, 14.83, 21.66], [2.91, 1.64, 21.75], [0.97, 3.28, 21.93], [2.91, 9.45, 22.63], [2.91, 17.78, 22.86], [2.91, 20.31, 23.08], [0.97, 7.78, 23.19], [0.97, 11.58, 23.57], [2.91, 5.91, 23.88], [0.97, 14.93, 24.27], [0.97, 3.99, 24.42], [0.97, 17.55, 24.63], [0.97, 20.17, 24.77], [2.91, 2.45, 25.08], [0.97, 8.54, 25.62], [2.91, 11.9, 25.92], [2.91, 14.51, 26.06], [2.91, 6.99, 26.28], [2.91, 17.14, 26.42], [0.97, 5.07, 26.82], [2.91, 20.49, 27.13], [2.91, 3.2, 27.5], [0.97, 11.76, 27.62], [0.97, 14.28, 27.83], [0.97, 1.53, 28.07], [2.91, 7.7, 28.77], [0.97, 9.34, 28.95], [2.91, 17.24, 29.04], [0.97, 18.87, 29.22], [2.91, 3.96, 29.92], [2.91, 12.29, 30.16], [2.91, 14.82, 30.37], [0.97, 2.29, 30.49], [0.9, 6.14, 31.08], [2.67, 0.41, 31.06], [1.03, 9.39, 31.65], [1.18, 19.35, 31.76], [1.01, 12.02, 31.97], [0.99, 14.7, 32.1], [3.12, 17.91, 32.48], [0.83, 3.06, 32.93], [2.95, 6.59, 33.51], [3.03, 9.26, 33.55], [2.82, 1.37, 33.38], [2.98, 11.81, 33.7], [0.8, 20.68, 33.98], [2.98, 14.74, 34.36], [3.52, 18.75, 35.03], [0.96, 6.54, 35.2], [1.21, 9.05, 35.38], [1.61, 17.41, 35.74], [2.6, 2.0, 35.79], [0.69, 3.7, 35.68], [1.81, 17.85, 56.68], [3.76, 15.74, 55.8], [3.76, 17.85, 54.14], [1.81, 15.74, 54.21], [1.82, 17.85, 52.56], [3.76, 15.75, 51.76], [1.81, 17.85, 49.65], [3.76, 15.75, 48.84], [3.76, 17.85, 47.22], [1.81, 15.75, 47.27], [1.81, 17.85, 45.65], [3.76, 15.75, 44.83], [1.81, 17.85, 42.73], [3.74, 15.73, 41.91], [3.74, 17.86, 40.21], [1.79, 15.73, 40.38], [1.77, 17.74, 38.64], [3.71, 15.59, 37.92], [1.81, 13.63, 56.68], [3.76, 11.52, 55.8], [3.76, 13.63, 54.14], [1.81, 11.52, 54.21], [1.82, 13.64, 52.56], [3.76, 11.53, 51.76], [1.81, 13.64, 49.65], [3.76, 11.53, 48.84], [3.76, 13.64, 47.22], [1.81, 11.53, 47.27], [1.81, 13.64, 45.65], [3.76, 11.53, 44.83], [1.81, 13.64, 42.73], [3.74, 11.52, 41.89], [3.73, 13.58, 40.34], [1.78, 11.5, 40.33], [1.77, 13.58, 38.76], [3.69, 11.57, 37.78], [1.81, 9.42, 56.68], [3.76, 7.3, 55.8], [3.76, 9.41, 54.14], [1.81, 7.31, 54.21], [1.82, 9.42, 52.56], [3.76, 7.31, 51.76], [1.81, 9.42, 49.65], [3.76, 7.31, 48.84], [3.76, 9.42, 47.22], [1.81, 7.31, 47.27], [1.81, 9.42, 45.65], [3.76, 7.31, 44.83], [1.81, 9.42, 42.73], [3.75, 7.37, 41.94], [3.73, 9.4, 40.13], [1.8, 7.38, 40.34], [1.73, 9.48, 38.48], [3.69, 7.15, 37.78], [1.81, 5.2, 56.68], [3.76, 3.09, 55.8], [3.76, 5.2, 54.14], [1.81, 3.09, 54.21], [1.82, 5.2, 52.56], [3.76, 3.1, 51.76], [1.81, 5.2, 49.65], [3.76, 3.1, 48.84], [3.76, 5.2, 47.22], [1.81, 3.1, 47.27], [1.81, 5.2, 45.65], [3.76, 3.1, 44.83], [1.81, 5.2, 42.73], [3.8, 3.09, 41.96], [3.77, 5.34, 40.44], [1.89, 3.07, 40.47], [1.83, 5.29, 38.97], [0.0, 3.25, 38.26], [1.81, 0.98, 56.68], [3.76, 19.95, 55.8], [3.76, 0.98, 54.14], [1.81, 19.96, 54.21], [1.82, 0.99, 52.56], [3.76, 19.96, 51.76], [1.81, 0.99, 49.65], [3.76, 19.96, 48.84], [3.76, 0.99, 47.22], [1.81, 19.96, 47.27], [1.81, 0.99, 45.65], [3.76, 19.96, 44.83], [1.81, 0.99, 42.73], [3.76, 19.94, 41.89], [3.79, 0.87, 40.2], [1.82, 19.95, 40.28], [1.89, 0.92, 38.66], [3.73, 19.95, 37.66]], "largest_force_eV_per_A": 0.041}, "notes_on_the_results": {"warnings": ["In₆S₇'s bare levels, and so the dipole, are those of its partly filled plane, and may be far from a real surface's. So may the line-up, where the crystals hardly bond.", "In r²SCAN's narrower gaps the two crystals' bands overlap, so charge that passes between them may make the offsets too small."]}, "run_times": ["structure search with the learned potential PET-MAD and D3 (194 atoms): 440 s on 16 vCPUs (AMD EPYC).", "r²SCAN+rVV10 potentials and edges of a bulk crystal in our DFT code, 2 runs (6 to 26 atoms): 9 to 20 s each on 16 vCPUs (AMD EPYC, Intel Xeon).", "HSE06 band edges of a bulk crystal in our DFT code (26 atoms): 10 s on 60 vCPUs (AMD EPYC).", "HSE06 band edges of a bulk crystal in our DFT code (6 atoms): 19 s on 16 vCPUs (Intel Xeon).", "r²SCAN+rVV10 relaxation of a slab in our DFT code, 3 runs (90 to 194 atoms): 41 to 658 s each on 16 vCPUs (AMD EPYC, Intel Xeon).", "r²SCAN+rVV10 single point of a slab in our DFT code (194 atoms): 228 s on 60 vCPUs (Intel Xeon).", "r²SCAN+rVV10 single point of a slab in our DFT code, 2 runs (90 to 104 atoms): 25 to 107 s each on 16 vCPUs (AMD EPYC)."]}